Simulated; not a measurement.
{"material": "R-3m KSmS₂(0001) on P2₁/m V₂O₅(001)", "family": "junctions of semiconductors and insulators", "design": {"substrate": "V2O5", "film": "KSmS2", "fit": 1}, "method": "One abrupt interface between two stoichiometric slabs in vacuum, at 0 K, with the film strained to the substrate. Indices are on the axes of each space group's standard setting. Each crystal was relaxed beforehand in r²SCAN+rVV10 in VASP. The learned potential PET-MAD ranked its faces and endings, and with D3 chose the arrangement, and but for magnetic metals and some other magnets set the film's thinning and inner displacements and each slab's far face, which DFT holds as they are. r²SCAN+rVV10 in our DFT code (PAW, 480 eV, dipole correction) relaxed up to 6 Å on each side of the interface, and the same atoms of each slab alone, for up to three pairs of endings. The values are those of the pair with the highest work of separation less the cost of its two cuts, which is the potential's less what the bare slabs gain in DFT. Band edges are those of the unstrained bulk crystals in HSE06, plus any spin–orbit shift from r²SCAN in VASP, lined up by the atoms' potentials in each slab's middle, and followed to the interface along any field there.", "check_against_measurements": {"summary": "The valence offsets were compared with published measurements on 103 pairs, whatever face was measured, and the conduction offsets on 40, many of them derived from measured gaps. They were 0.91 and 0.93 eV off (root mean square). Half of the valence offsets were within 0.38 eV, but 19 missed by over 1 eV, and the worst by 3.9 eV. Sorted afterwards, those with a face that is said to be made neutral by a partly filled plane, or with a warning of a field, did no better than predicting no change, and those with a gap of over 6 eV were about 1.2 eV off. The work and the dipole are unchecked. About a fifth of the library was added after this comparison: most of its magnets, ordered alloys and semimetals, every crystal of over 24 atoms, and those with Pr, Nd or a noble gas.", "properties": {"valence offset": {"bar": "missed, with a mean error in a change of 0.92 eV, against a bar of 0.35 and 1.76 for predicting no change", "least_change_taken_as_resolved": "0.95 eV"}, "conduction offset": {"bar": "missed, with a mean error in a change of 0.70 eV, against a bar of 0.35 and 1.42 for predicting no change", "least_change_taken_as_resolved": "0.95 eV"}}}, "known_limit": "Where our DFT code holds a lanthanide's 4f shell in the core, it uses pslibrary's PAW files with an added f projector. That projector was set by agreement with VASP, so a repeat in VASP isn't wholly independent.", "warnings": ["The 4f electrons of Sm are held in the core, as for a trivalent atom, by pslibrary's PAW files with an added f projector that was set by agreement with VASP.", "Nothing tests how far the two crystals would react in time, or whether this interface could be grown. Other faces, endings or oxygen contents can give very different values."], "caution": "Some of these results are doubtful; see the notes after them.", "substrate": {"formula": "V2O5", "space_group": "P2_1/m", "lattice_lengths_A": [6.248, 3.549, 6.996], "face": "(001)", "cells_in_the_ending": 1, "outer_planes_before_relaxing": "O, VO at 1.5 Å, O₂ at 2.2 Å, V at 2.8 Å", "on_the_relaxed_bare_face": "each element's outermost atom lies at a depth of 0.0 Å for O and 1.5 Å for V", "hse06_gap_eV": 2.83, "r2scan_rvv10_gap_without_spin_orbit_coupling_eV": 1.75, "spin_orbit_coupling_included": false, "bare_ionisation_energy_eV": 9.77, "bare_electron_affinity_eV": 6.94}, "film": {"formula": "KSmS2", "space_group": "R-3m", "lattice_lengths_A": [4.114, 4.114, 21.859], "face": "(0001)", "cells_in_the_ending": 2, "outer_planes_before_relaxing": "K, S₂ at 2.1 Å", "on_the_relaxed_bare_face": "each element's outermost atom lies at a depth of 0.0 Å for K, 1.8 Å for S and 3.3 Å for Sm", "note": "The lattice lengths are the unstrained crystal's, and the bare levels the strained film's.", "hse06_gap_eV": 3.09, "r2scan_rvv10_gap_without_spin_orbit_coupling_eV": 2.55, "spin_orbit_coupling_included": true, "bare_ionisation_energy_eV": 2.64, "bare_electron_affinity_eV": -0.45}, "fit": "6 cells of KSmS₂(0001) on 4 of V₂O₅(001), with [10-10] along [1-10], in 88.7 Å² and 240 atoms; the film is strained by +1.2% and −0.4% in the plane and −0.2% along its normal", "values": {"valence_offset_eV": 2.2, "conduction_offset_eV": 2.46, "work_of_separation_J_per_m2": 0.6, "shortest_distance_across_A": 2.6, "interface_dipole_eV": -4.93, "alignment": "staggered (type II), with the lower conduction edge in V₂O₅ and the higher valence edge in KSmS₂"}, "standard_errors": {"valence_offset_eV": 0.2, "conduction_offset_eV": 0.2, "interface_dipole_eV": 0.2}, "definitions": {"valence_offset_eV": "The film's valence edge less the substrate's.", "conduction_offset_eV": "The film's conduction edge less the substrate's.", "work_of_separation_J_per_m2": "The energy to part the interface into two relaxed slabs, with the film still strained.", "shortest_distance_across_A": "The shortest distance between an atom of the substrate and one of the film.", "interface_dipole_eV": "How far joining raises the film's levels against the substrate's, from where a common vacuum level puts them.", "standard_errors": "Rough allowances for tied endings, a field in a slab, charge in r²SCAN's bands or a semimetal's gap on the k-mesh. They aren't statistical, and leave out the method's own error."}, "search": ["the learned potential PET-MAD, with D3's dispersion, relaxed 32 placings, and has a work of separation of 0.88 J/m² for this one", "V₂O₅ ends, before relaxing and in one cell of its face, in O, VO at 1.5 Å, O₂ at 2.2 Å, V at 2.8 Å", "KSmS₂(0001) is made neutral by a partly filled outer plane, and ends, before relaxing and in 2 cells of its face, in K, S₂ at 2.1 Å", "the potential has no spin, and was given Y in place of Sm"], "other_endings": [], "bonding": "shortest distance across 2.60 Å (K–O, the film's atom first); contacts within 1.17 times their covalent radii and 0.7 Å of both atoms' shortest: K–O 6.8 per nm² at 2.60–3.10 Å", "structure": {"cell_A": [[3.549, 6.248, 0.0], [-10.647, 6.248, 0.0], [0.0, 0.0, 57.6]], "symbols": "O O V O O V O O V O O V O O O O V O O V O O V O O V O O O O V O O V O O V O O V O O O O V O O V O O V O O V O O O O V O O V O O V O O V O O O O V O O V O O V O O V O O O O V O O V O O V O O V O O O O V O O V O O V O O V O O O O V O O V O O V O O V O O O O V O O V O O V O O V O O O O V O O V O O V O O V O O O O V O O V O O V O O V O O K S S Sm Sm S S K K S S Sm Sm S S K K S S Sm Sm S S K K S S Sm Sm S S K K S S Sm Sm S S K K S S Sm Sm S S K K S S Sm Sm S S K K S S Sm Sm S S K K S S Sm Sm S S K", "substrate_atoms": 168, "positions_from_the_learned_potential_A": [[-4.43, 8.13, 7.01], [-7.99, 5.88, 8.39], [-4.43, 7.73, 8.51], [-6.21, 7.76, 9.13], [-4.44, 9.63, 9.26], [-7.99, 4.91, 9.81], [-6.21, 11.46, 10.27], [-4.44, 7.07, 10.75], [-6.21, 7.38, 11.2], [-6.21, 8.91, 11.73], [-4.44, 10.78, 11.9], [-6.21, 10.82, 12.5], [-6.21, 6.4, 12.63], [-4.44, 8.2, 14.0], [-6.21, 10.4, 14.01], [-7.99, 5.95, 15.38], [-4.44, 7.8, 15.53], [-6.21, 7.81, 16.13], [-4.44, 9.67, 16.28], [-7.99, 4.97, 16.81], [-6.21, 11.54, 17.28], [-4.44, 7.1, 17.73], [-6.21, 7.41, 18.2], [-6.21, 8.96, 18.73], [-4.44, 10.83, 18.88], [-6.21, 10.83, 19.48], [-6.21, 6.44, 19.63], [-4.44, 8.24, 21.0], [-6.21, 10.43, 21.01], [-7.99, 6.02, 22.39], [-4.44, 7.87, 22.51], [-6.21, 7.88, 23.13], [-4.44, 9.75, 23.27], [-7.99, 5.03, 23.8], [-6.21, 11.59, 24.29], [-4.44, 7.22, 24.77], [-6.21, 7.53, 25.17], [-6.22, 9.04, 25.75], [-4.44, 10.92, 25.88], [-6.21, 11.03, 26.48], [-6.22, 6.55, 26.66], [-6.23, 10.53, 27.98], [-0.88, 8.13, 7.01], [-4.44, 5.88, 8.39], [-0.89, 7.73, 8.51], [-2.66, 7.76, 9.13], [-4.44, 3.38, 9.26], [-4.44, 4.91, 9.81], [-6.21, 5.21, 10.27], [-0.89, 7.07, 10.75], [-2.67, 7.38, 11.2], [-2.66, 8.91, 11.73], [-4.44, 4.53, 11.9], [-6.21, 4.57, 12.5], [-2.66, 6.4, 12.63], [-0.89, 8.2, 14.0], [-6.21, 4.15, 14.01], [-4.44, 5.95, 15.38], [-0.89, 7.8, 15.53], [-2.66, 7.81, 16.13], [-4.44, 3.43, 16.28], [-4.44, 4.97, 16.81], [-6.21, 5.29, 17.28], [-0.89, 7.1, 17.73], [-2.66, 7.41, 18.2], [-2.66, 8.96, 18.73], [-4.44, 4.58, 18.88], [-6.21, 4.58, 19.48], [-2.66, 6.44, 19.63], [-0.89, 8.24, 21.0], [-6.21, 4.18, 21.01], [-4.43, 6.02, 22.4], [-0.89, 7.87, 22.51], [-2.66, 7.88, 23.14], [-4.44, 3.5, 23.27], [-4.44, 5.03, 23.8], [-6.22, 5.34, 24.28], [-0.89, 7.21, 24.79], [-2.67, 7.54, 25.15], [-2.66, 9.05, 25.71], [-4.44, 4.68, 25.86], [-6.23, 4.74, 26.45], [-2.69, 6.55, 26.64], [-6.22, 4.27, 27.95], [-7.98, 8.13, 7.01], [2.66, 5.88, 8.39], [-7.98, 7.73, 8.51], [-9.76, 7.76, 9.13], [-7.99, 9.63, 9.26], [2.66, 4.91, 9.81], [0.88, 5.21, 10.27], [-7.99, 7.07, 10.75], [-9.76, 7.38, 11.2], [0.89, 2.66, 11.73], [-7.99, 10.78, 11.9], [0.88, 4.57, 12.5], [-9.76, 6.4, 12.63], [-7.99, 8.2, 14.0], [0.89, 4.15, 14.01], [2.66, 5.95, 15.38], [-7.99, 7.8, 15.53], [-9.76, 7.81, 16.13], [-7.99, 9.67, 16.28], [2.66, 4.97, 16.81], [0.89, 5.29, 17.28], [-7.99, 7.1, 17.73], [-9.76, 7.41, 18.2], [0.89, 2.71, 18.73], [-7.99, 10.83, 18.88], [0.89, 4.58, 19.48], [-9.76, 6.44, 19.63], [-7.99, 8.24, 21.0], [0.89, 4.18, 21.01], [2.66, 6.02, 22.41], [-7.98, 7.87, 22.51], [0.89, 1.63, 23.13], [-7.98, 9.75, 23.28], [2.67, 5.03, 23.81], [0.89, 5.34, 24.3], [-7.98, 7.21, 24.77], [-9.76, 7.54, 25.15], [0.9, 2.8, 25.72], [-7.98, 10.93, 25.88], [0.9, 4.77, 26.47], [-9.73, 6.57, 26.66], [0.94, 4.22, 27.96], [-0.88, 1.88, 7.01], [-0.89, 5.88, 8.39], [-0.89, 1.48, 8.51], [0.89, 7.76, 9.13], [-0.89, 3.38, 9.26], [-0.89, 4.91, 9.81], [-2.66, 5.21, 10.27], [-0.89, 0.82, 10.75], [0.88, 7.38, 11.2], [-2.66, 2.66, 11.73], [-0.89, 4.53, 11.9], [-2.66, 4.57, 12.5], [0.89, 6.4, 12.63], [-0.89, 1.95, 14.0], [-2.66, 4.15, 14.01], [-0.89, 5.95, 15.38], [-0.89, 1.55, 15.53], [0.89, 7.81, 16.13], [-0.89, 3.43, 16.28], [-0.89, 4.97, 16.81], [-2.66, 5.29, 17.28], [-0.89, 0.85, 17.73], [0.89, 7.41, 18.2], [-2.66, 2.71, 18.73], [-0.89, 4.58, 18.88], [-2.66, 4.58, 19.48], [0.89, 6.44, 19.63], [-0.89, 1.99, 21.0], [-2.66, 4.18, 21.01], [-0.88, 6.02, 22.41], [-0.89, 1.62, 22.51], [-2.66, 1.63, 23.14], [-0.88, 3.5, 23.28], [-0.88, 5.03, 23.81], [-2.66, 5.33, 24.29], [-0.88, 0.97, 24.78], [0.89, 7.53, 25.16], [-2.66, 2.8, 25.72], [-0.88, 4.68, 25.89], [-2.67, 4.77, 26.43], [0.9, 6.55, 26.66], [-2.7, 4.29, 27.94], [-0.92, 3.3, 50.59], [0.24, 1.22, 48.79], [0.22, 5.34, 48.74], [1.39, 7.42, 47.36], [1.42, 3.3, 47.29], [-0.96, 7.46, 45.88], [-0.98, 3.26, 45.88], [0.21, 1.19, 43.76], [0.21, 5.36, 43.76], [1.39, 7.44, 41.64], [1.39, 3.28, 41.64], [2.58, 5.36, 40.13], [-0.97, 3.28, 40.13], [0.21, 5.36, 38.62], [-3.34, 3.28, 38.62], [1.39, 7.44, 36.49], [1.39, 3.28, 36.49], [2.56, 5.34, 34.49], [-0.97, 3.28, 34.5], [0.2, 5.36, 32.94], [0.21, 1.16, 32.99], [-2.18, 5.33, 31.61], [1.38, 7.44, 31.65], [-1.0, 3.03, 29.5], [-4.47, 5.39, 50.59], [-3.31, 3.3, 48.79], [-3.33, 7.43, 48.74], [-2.16, 9.5, 47.36], [-2.13, 5.38, 47.29], [-4.5, 9.54, 45.88], [-4.53, 5.34, 45.88], [-3.34, 3.28, 43.76], [-3.34, 7.44, 43.76], [-2.16, 9.53, 41.64], [-2.16, 5.36, 41.64], [-0.97, 7.44, 40.13], [-4.52, 5.36, 40.13], [-3.34, 7.44, 38.62], [-6.89, 5.36, 38.62], [-2.16, 9.53, 36.49], [-2.16, 5.36, 36.49], [-1.0, 7.43, 34.49], [-4.54, 5.39, 34.48], [-3.33, 7.47, 32.93], [-3.36, 3.26, 33.0], [-5.75, 7.46, 31.56], [-2.16, 9.55, 31.62], [-4.46, 5.54, 29.53], [-8.02, 7.47, 50.59], [-6.86, 5.38, 48.79], [-6.88, 9.51, 48.74], [-5.71, 11.58, 47.36], [-5.68, 7.46, 47.29], [2.59, 5.38, 45.88], [-8.08, 7.42, 45.88], [-6.89, 5.36, 43.76], [-6.89, 9.53, 43.76], [-5.7, 11.61, 41.64], [-5.7, 7.44, 41.64], [-4.52, 9.53, 40.13], [-8.07, 7.44, 40.13], [-6.89, 9.52, 38.62], [0.21, 1.19, 38.62], [-5.7, 11.61, 36.49], [-5.7, 7.44, 36.49], [-4.54, 9.52, 34.47], [-8.07, 7.45, 34.49], [-6.89, 9.55, 32.95], [-6.92, 5.35, 32.94], [1.36, 3.24, 31.6], [-5.74, 11.63, 31.61], [-7.67, 8.43, 29.06]], "relaxed_positions_A": [[-4.43, 8.13, 7.01], [-7.99, 5.88, 8.39], [-4.43, 7.73, 8.51], [-6.21, 7.76, 9.13], [-4.44, 9.63, 9.26], [-7.99, 4.91, 9.81], [-6.21, 11.46, 10.27], [-4.44, 7.07, 10.75], [-6.21, 7.38, 11.2], [-6.21, 8.91, 11.73], [-4.44, 10.78, 11.9], [-6.21, 10.82, 12.5], [-6.21, 6.4, 12.63], [-4.44, 8.2, 14.0], [-6.21, 10.4, 14.01], [-7.99, 5.95, 15.38], [-4.44, 7.8, 15.53], [-6.21, 7.81, 16.13], [-4.44, 9.67, 16.28], [-7.99, 4.97, 16.81], [-6.21, 11.54, 17.28], [-4.44, 7.1, 17.73], [-6.21, 7.41, 18.2], [-6.21, 8.96, 18.73], [-4.44, 10.83, 18.88], [-6.21, 10.83, 19.48], [-6.21, 6.44, 19.63], [-4.44, 8.24, 21.0], [-6.21, 10.43, 21.01], [-7.99, 6.01, 22.39], [-4.44, 7.87, 22.51], [-6.21, 7.87, 23.12], [-4.44, 9.74, 23.27], [-7.99, 5.04, 23.8], [-6.21, 11.6, 24.29], [-4.44, 7.17, 24.75], [-6.21, 7.49, 25.19], [-6.23, 9.01, 25.76], [-4.45, 10.9, 25.89], [-6.22, 10.94, 26.48], [-6.22, 6.52, 26.65], [-6.26, 10.48, 27.99], [-0.88, 8.13, 7.01], [-4.44, 5.88, 8.39], [-0.89, 7.73, 8.51], [-2.66, 7.76, 9.13], [-4.44, 3.38, 9.26], [-4.44, 4.91, 9.81], [-6.21, 5.21, 10.27], [-0.89, 7.07, 10.75], [-2.67, 7.38, 11.2], [-2.66, 8.91, 11.73], [-4.44, 4.53, 11.9], [-6.21, 4.57, 12.5], [-2.66, 6.4, 12.63], [-0.89, 8.2, 14.0], [-6.21, 4.15, 14.01], [-4.44, 5.95, 15.38], [-0.89, 7.8, 15.53], [-2.66, 7.81, 16.13], [-4.44, 3.43, 16.28], [-4.44, 4.97, 16.81], [-6.21, 5.29, 17.28], [-0.89, 7.1, 17.73], [-2.66, 7.41, 18.2], [-2.66, 8.96, 18.73], [-4.44, 4.58, 18.88], [-6.21, 4.58, 19.48], [-2.66, 6.44, 19.63], [-0.89, 8.24, 21.0], [-6.21, 4.18, 21.01], [-4.44, 6.01, 22.4], [-0.89, 7.87, 22.51], [-2.67, 7.87, 23.12], [-4.45, 3.49, 23.27], [-4.45, 5.03, 23.8], [-6.22, 5.35, 24.29], [-0.89, 7.16, 24.76], [-2.67, 7.49, 25.18], [-2.67, 9.02, 25.74], [-4.45, 4.66, 25.88], [-6.24, 4.65, 26.46], [-2.69, 6.51, 26.63], [-6.23, 4.26, 27.99], [-7.98, 8.13, 7.01], [2.66, 5.88, 8.39], [-7.98, 7.73, 8.51], [-9.76, 7.76, 9.13], [-7.99, 9.63, 9.26], [2.66, 4.91, 9.81], [0.88, 5.21, 10.27], [-7.99, 7.07, 10.75], [-9.76, 7.38, 11.2], [0.89, 2.66, 11.73], [-7.99, 10.78, 11.9], [0.88, 4.57, 12.5], [-9.76, 6.4, 12.63], [-7.99, 8.2, 14.0], [0.89, 4.15, 14.01], [2.66, 5.95, 15.38], [-7.99, 7.8, 15.53], [-9.76, 7.81, 16.13], [-7.99, 9.67, 16.28], [2.66, 4.97, 16.81], [0.89, 5.29, 17.28], [-7.99, 7.1, 17.73], [-9.76, 7.41, 18.2], [0.89, 2.71, 18.73], [-7.99, 10.83, 18.88], [0.89, 4.58, 19.48], [-9.76, 6.44, 19.63], [-7.99, 8.24, 21.0], [0.89, 4.18, 21.01], [2.66, 6.01, 22.4], [-7.99, 7.87, 22.51], [0.88, 1.62, 23.12], [-7.99, 9.74, 23.27], [2.66, 5.03, 23.81], [0.89, 5.34, 24.3], [-7.99, 7.17, 24.75], [-9.76, 7.49, 25.17], [0.89, 2.77, 25.73], [-7.98, 10.91, 25.88], [0.9, 4.69, 26.47], [-9.75, 6.53, 26.65], [0.94, 4.19, 27.98], [-0.88, 1.88, 7.01], [-0.89, 5.88, 8.39], [-0.89, 1.48, 8.51], [0.89, 7.76, 9.13], [-0.89, 3.38, 9.26], [-0.89, 4.91, 9.81], [-2.66, 5.21, 10.27], [-0.89, 0.82, 10.75], [0.88, 7.38, 11.2], [-2.66, 2.66, 11.73], [-0.89, 4.53, 11.9], [-2.66, 4.57, 12.5], [0.89, 6.4, 12.63], [-0.89, 1.95, 14.0], [-2.66, 4.15, 14.01], [-0.89, 5.95, 15.38], [-0.89, 1.55, 15.53], [0.89, 7.81, 16.13], [-0.89, 3.43, 16.28], [-0.89, 4.97, 16.81], [-2.66, 5.29, 17.28], [-0.89, 0.85, 17.73], [0.89, 7.41, 18.2], [-2.66, 2.71, 18.73], [-0.89, 4.58, 18.88], [-2.66, 4.58, 19.48], [0.89, 6.44, 19.63], [-0.89, 1.99, 21.0], [-2.66, 4.18, 21.01], [-0.89, 6.01, 22.4], [-0.89, 1.62, 22.51], [-2.67, 1.62, 23.12], [-0.89, 3.49, 23.27], [-0.89, 5.03, 23.81], [-2.67, 5.33, 24.3], [-0.89, 0.92, 24.75], [0.88, 7.49, 25.17], [-2.66, 2.77, 25.73], [-0.88, 4.66, 25.9], [-2.67, 4.68, 26.43], [0.89, 6.51, 26.64], [-2.71, 4.24, 27.97], [-0.89, 3.32, 50.73], [0.27, 1.23, 48.93], [0.25, 5.36, 48.88], [1.42, 7.43, 47.5], [1.44, 3.31, 47.43], [-0.93, 7.47, 46.02], [-0.95, 3.27, 46.02], [0.24, 1.21, 43.9], [0.24, 5.37, 43.9], [1.42, 7.46, 41.78], [1.42, 3.29, 41.78], [2.6, 5.37, 40.27], [-0.94, 3.29, 40.27], [0.24, 5.37, 38.76], [-3.31, 3.29, 38.76], [1.42, 7.46, 36.63], [1.42, 3.29, 36.63], [2.58, 5.36, 34.54], [-0.95, 3.29, 34.55], [0.22, 5.36, 32.97], [0.22, 1.19, 33.02], [-2.16, 5.33, 31.55], [1.39, 7.45, 31.62], [-0.98, 3.03, 29.49], [-4.44, 5.4, 50.73], [-3.28, 3.31, 48.93], [-3.3, 7.44, 48.88], [-2.13, 9.51, 47.5], [-2.11, 5.39, 47.43], [-4.48, 9.56, 46.02], [-4.5, 5.35, 46.02], [-3.31, 3.29, 43.9], [-3.31, 7.46, 43.9], [-2.13, 9.54, 41.78], [-2.13, 5.37, 41.78], [-0.94, 7.46, 40.27], [-4.49, 5.37, 40.27], [-3.31, 7.46, 38.76], [-6.86, 5.37, 38.76], [-2.13, 9.54, 36.63], [-2.13, 5.37, 36.63], [-0.98, 7.44, 34.53], [-4.51, 5.4, 34.52], [-3.32, 7.48, 32.95], [-3.34, 3.28, 33.03], [-5.73, 7.47, 31.51], [-2.13, 9.57, 31.57], [-4.45, 5.57, 29.47], [-7.99, 7.48, 50.73], [-6.83, 5.39, 48.93], [-6.85, 9.52, 48.88], [-5.68, 11.6, 47.5], [-5.65, 7.48, 47.43], [2.62, 5.39, 46.02], [-8.05, 7.44, 46.02], [-6.86, 5.37, 43.9], [-6.86, 9.54, 43.9], [-5.68, 11.62, 41.78], [-5.68, 7.46, 41.78], [-4.49, 9.54, 40.27], [-8.04, 7.46, 40.27], [-6.86, 9.54, 38.76], [0.24, 1.21, 38.76], [-5.68, 11.62, 36.63], [-5.68, 7.46, 36.63], [-4.5, 9.54, 34.51], [-8.04, 7.46, 34.54], [-6.88, 9.56, 32.98], [-6.9, 5.38, 32.97], [1.38, 3.25, 31.55], [-5.72, 11.64, 31.56], [-7.67, 8.34, 29.01]], "largest_force_eV_per_A": 0.02}, "notes_on_the_results": {"warnings": ["KSmS₂'s bare levels, and so the dipole, are those of its partly filled plane, and may be far from a real surface's. So may the line-up, where the crystals hardly bond.", "In r²SCAN's narrower gaps the two crystals' bands overlap, so charge that passes between them may make the offsets too small."]}, "run_times": ["structure search with the learned potential PET-MAD and D3 (240 atoms): 564 s on 16 vCPUs (Intel Xeon).", "r²SCAN+rVV10 potentials and edges of a bulk crystal in our DFT code, 2 runs (4 to 14 atoms): 5 to 6 s each on 16 vCPUs (AMD EPYC).", "HSE06 band edges of a bulk crystal in our DFT code (14 atoms): 11 s on 16 vCPUs (AMD EPYC).", "HSE06 band edges of a bulk crystal in our DFT code (4 atoms): 26 s on 16 vCPUs (Intel Xeon).", "r²SCAN+rVV10 relaxation of a slab in our DFT code, 3 runs (72 to 240 atoms): 114 to 736 s each on 16 vCPUs (AMD EPYC, Intel Xeon).", "r²SCAN+rVV10 single point of a slab in our DFT code, 3 runs (72 to 240 atoms): 40 to 468 s each on 16 vCPUs (AMD EPYC, Intel Xeon)."]}